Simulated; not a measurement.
{"formula": "HfNi", "space_group": "Cmcm", "property": "Bader charges", "method": {"name": "r²SCAN, with Bader's analysis of the density", "program": "our DFT code", "known_error": "In our tests on over 100 crystals, our DFT code's and VASP's mean charges of an element differed by 0.01 e in the median, and by about 0.3 e at most, in perchlorates, where our DFT code's match a calculation with all the electrons."}, "notes": ["A Bader charge is not an oxidation state: in a salt it's usually smaller, and in an alloy it also counts how the atoms share the space.", "Our own script averages the atoms' charges, and gives any maximum of the density on a bond between two like atoms of a non-metal or metalloid to those atoms.", "Electrons between the atoms, as in an electride, count as an atom's unless the density has a maximum there.", "The values leave out spin–orbit coupling."], "structure": {"cell": {"a": 3.214, "b": 9.832, "c": 4.045}, "sites": [["Hf", "4c", 0, 0.1395, 0.25], ["Ni", "4c", 0, 0.4163, 0.25]], "relaxed_in": "r²SCAN", "starting_structure": "a guess, made by putting other elements into another crystal's structure, and relaxing or resizing it with learned potentials"}, "values": {"mean_charges_e": {"Hf": 1.49, "Ni": -1.49}, "mean_basin_volumes_Å3": {"Hf": 14.3, "Ni": 17.7}}, "ground_state": {"method": "r²SCAN", "program": "our DFT code", "energy_above_hull_meV_per_atom": 0, "magnetic_order": "none"}, "notes_on_the_results": {"notes": ["The remaining notes are on the crystal's structure and ground state.", "The crystal's relaxation began in space group P2_1/m with 4 atoms in the primitive cell, and ended within 0.03 Å of the higher symmetry of space group Cmcm."]}, "run_times": {"this_property": ["Our DFT code, r²SCAN single point with Bader charges (4 atoms, 3,234 k-points): 29 s on 16 vCPUs (Intel Xeon)."]}}